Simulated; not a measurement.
{"formula": "Ac3RuO6(BO3)", "space_group": "P6_3", "property": "magnetic ground state among collinear orders", "method": {"name": "r²SCAN", "program": "dft", "known_error": "On insulators without a U in our tests, it told rightly whether a magnet has a net moment or is an antiferromagnet in 124 of 135, missed measured ordered moments by 0.4 μB on average, and gave an order to 9 of 22 that really have none."}, "notes": ["The moments are spins alone, and a site's is that within a sphere whose radius is about 0.4 of its atom's shortest bond. That holds only a third to three quarters of a 4d or 5d ion's spin.", "A label such as O2 counts that element's sites, in the structure's order.", "The values with spin–orbit coupling rest on a further run, with no atom moved and the spins started along c. All the others leave it out.", "The magnetic orders were compared without spin–orbit coupling, which is strong on Ru, and can change which is lowest."], "caution": "Some of these results are doubtful; see the notes after them.", "values": {"magnetic_order": "antiferromagnetic", "kind_of_order_is_decided_in_this_method": true, "net_moment_μB_per_formula_unit": 0.0, "site_moments_μB": {"Ru": [0.98, -0.98], "O2": [0.09, -0.09, 0.02, -0.02], "O3": [0.14, -0.14, 0.07, -0.07]}, "with_spin_orbit": {"sizes_of_spin_moments_μB": {"Ru": 0.98}}, "without_it_on_the_same_k_points": {"sizes_of_spin_moments_μB": {"Ru": 0.98}}, "list_of_orders": [{"order": "parallel spins", "energy_meV_per_magnetic_atom": 0}, {"order": "the ground state's order (spins opposed in none of the Ru–Ru pairs at 5.82 Å and 1/3 at 5.98 Å)", "energy_meV_per_magnetic_atom": 2.8}, {"order": "spins opposed in none of the Ru–Ru pairs at 5.82 Å and 2/3 at 5.98 Å", "energy_meV_per_magnetic_atom": 9.4}, {"order": "spins opposed in all of the Ru–Ru pairs at 5.82 Å and half at 5.98 Å", "energy_meV_per_magnetic_atom": 19.7}]}, "structure": {"cell": {"a": 9.047, "c": 5.819}, "sites": [["Ac", "6c", 0.0803, 0.3602, 0], ["Ru", "2b", "1/3", "2/3", 0.4549], ["B", "2a", 0, 0, 0.3389], ["O", "6c", 0.0383, 0.1678, 0.3452], ["O", "6c", 0.1437, 0.6194, 0.2428], ["O", "6c", 0.2579, 0.4751, 0.6477]], "relaxed_in": "r²SCAN", "starting_structure": "a guess, made by putting other elements into another crystal's structure, and relaxing or resizing it with learned potentials"}, "ground_state": {"method": "r²SCAN", "program": "dft", "energy_above_hull_meV_per_atom": 5}, "notes_on_the_results": {"notes": ["By their coarse meshes of k-points, the list's energies can be several meV off.", "Spins are parallel out to 5.82 Å, and opposed in 1/3 of the Ru–Ru pairs at 5.98 Å. The spins form (100) layers 2.6 to 5.2 Å apart, two up and two down.", "This is the lowest state found from eight collinear starts. The list's distances and energies, per Ru, are from rougher runs with fewer k-points, on the structure to which parallel spins first relaxed. With the two compared states relaxed and with the full k-points, this state lies 1.9 meV per Ru below parallel spins. The list leaves out further states, from +30 up.", "The starting structure's symmetry leaves electrons in a partly filled degenerate level, which this order's lower symmetry splits. Parallel spins weren't found with the same distortion, so the small difference between the two may hold more than a coupling of the spins.", "In its magnetic order, a distortion strains the crystal by up to 1.0% and shifts atoms by up to 0.09 Å, which is averaged out in the structure that is given. Before that averaging, Ru has 6 O at 1.85 to 2.06 Å.", "Without a U, the gap in r²SCAN of a compound with moments on an open d shell can be several times too narrow."]}}